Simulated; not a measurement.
{"material": "Fm-3m LaMg₃(110) on P6₃mc CdS(11-20)", "family": "metals on semiconductors and insulators", "design": {"substrate": "CdS", "film": "LaMg3", "fit": 1}, "method": "One abrupt interface between two stoichiometric slabs in vacuum, at 0 K, with the film strained to the substrate. Indices are on the axes of each space group's standard setting. Each crystal was relaxed beforehand in r²SCAN+rVV10 in VASP. The learned potential PET-MAD ranked its faces and endings, and with D3 chose the arrangement, and but for magnetic metals and some other magnets set the film's thinning and inner displacements and each slab's far face, which DFT holds as they are. r²SCAN+rVV10 in our DFT code (PAW, 480 eV, dipole correction) relaxed up to 6 Å on each side of the interface, and the same atoms of each slab alone, for up to three pairs of endings. The values are those of the pair with the highest work of separation less the cost of its two cuts, which is the potential's less what the bare slabs gain in DFT. Band edges are those of the unstrained bulk crystals in HSE06, plus any spin–orbit shift from r²SCAN in VASP, lined up by the atoms' potentials in each slab's middle, and followed to the interface along any field there.", "check_against_measurements": {"summary": "The barriers were compared with published measurements on 249 pairs, whatever face was measured and with a pair's two barriers related by its measured gap, and were 0.45 eV off for electrons and 0.53 for holes (root mean square), with the largest misses on wide gaps. Their differences between two substrates under one metal beat predicting none, though for electrons only narrowly without the gaps of over 5 eV, but those between two metals on one substrate didn't: they were 0.44 eV off against 0.38, though 70% of those measured at 0.2 eV or more had the right sign. The works were compared with those of 62 pairs, mostly from liquid drops on ceramics or glass and then raised by 28% (the median by which the solid metals' calculated surface energies exceed their liquids' measured surface tensions), and were 0.76 J/m² too high on average, most of all on nitrides, SiC and diamond, and their differences were worse than predicting none (1.04 against 0.54 J/m²). The dipole is unchecked. Where two metals' barriers were calculated to differ by 0.65 eV or more, the measured difference was typically a third of that, so a ranking of metals is the calculation's, and may not hold in real contacts. The 25 electron barriers that were calculated at 0.6 eV or less, with 1.5 eV or more for holes, were 0.5 eV too low on average. About a fifth of the library was added after this comparison: most of its magnets, ordered alloys and semimetals, every crystal of over 24 atoms, and those with Pr, Nd or a noble gas. Eleven electron barriers with those metals, seven of them Cr's, were then 0.77 eV off, or 0.43 without Cr on BN, which was 2.2 eV too low. Three more were stopped unfinished.", "properties": {"electron barrier": {"bar": "missed, with an error in a change of substrate of 0.63 eV, against a bar of 0.40 and 1.31 for predicting no change", "least_change_taken_as_resolved": "0.65 eV"}, "hole barrier": {"bar": "missed, with an error in a change of substrate of 0.80 eV, against a bar of 0.40 and 1.71 for predicting no change", "least_change_taken_as_resolved": "0.8 eV"}}, "failed": {"a barrier's change between two metals on one substrate": "an error of 0.44 eV, against a bar of 0.40 and 0.38 for predicting no change", "work of separation": "an error in a change of 1.04 J/m², against a bar of 0.45 and 0.54 for predicting no change"}}, "known_limit": "Against measurements of liquid metals on crystals with a gap, this method's works of separation did worse than predicting no change. They are those of ideal, clean faces, and can be many times the measured ones, above all on diamond, SiC and nitrides.", "warnings": ["Nothing tests how far the two crystals would react in time, or whether this interface could be grown. Other faces, endings or oxygen contents can give very different values."], "caution": "Some of these results are doubtful; see the notes after them.", "substrate": {"formula": "CdS", "space_group": "P6_3mc", "lattice_lengths_A": [4.149, 4.149, 6.761], "face": "(11-20)", "cells_in_the_ending": 1, "outer_planes_before_relaxing": "Cd₂S₂, Cd₂S₂ at 2.1 Å", "on_the_relaxed_bare_face": "each element's outermost atom lies at a depth of 0.0 Å for S and 0.6 Å for Cd", "hse06_gap_eV": 2.19, "r2scan_rvv10_gap_without_spin_orbit_coupling_eV": 1.59, "spin_orbit_coupling_included": true, "bare_ionisation_energy_eV": 6.67, "bare_electron_affinity_eV": 4.48}, "film": {"formula": "LaMg3", "space_group": "Fm-3m", "lattice_lengths_A": [7.47, 7.47, 7.47], "face": "(110)", "cells_in_the_ending": 1, "outer_planes_before_relaxing": "LaMg₃, LaMg₃ at 2.6 Å", "on_the_relaxed_bare_face": "each element's outermost atom lies at a depth of 0.0 Å for Mg and 0.2 Å for La", "note": "The lattice lengths are the unstrained crystal's, and the bare levels the strained film's.", "bare_work_function_eV": 3.72}, "fit": "4 cells of LaMg₃(110) on 3 of CdS(11-20), with [001] along [1-100], in 145.8 Å² and 188 atoms; the film is strained by −3.8% and −4.0% in the plane and +2.2% along its normal", "values": {"electron_barrier_eV": -0.15, "hole_barrier_eV": 2.34, "work_of_separation_J_per_m2": 1.61, "shortest_distance_across_A": 2.42, "interface_dipole_eV": -0.61}, "standard_errors": {"electron_barrier_eV": 0.2, "hole_barrier_eV": 0.2, "interface_dipole_eV": 0.2}, "definitions": {"electron_barrier_eV": "The substrate's conduction edge less the Fermi level.", "hole_barrier_eV": "The Fermi level less the substrate's valence edge.", "work_of_separation_J_per_m2": "The energy to part the interface into two relaxed slabs, with the film still strained.", "shortest_distance_across_A": "The shortest distance between an atom of the substrate and one of the film.", "interface_dipole_eV": "How far joining raises the film's levels against the substrate's, from where a common vacuum level puts them.", "standard_errors": "Rough allowances for tied endings, a field in a slab, charge in r²SCAN's bands or a semimetal's gap on the k-mesh. They aren't statistical, and leave out the method's own error."}, "search": ["the learned potential PET-MAD, with D3's dispersion, relaxed 32 placings, and has a work of separation of 1.52 J/m² for this one", "CdS ends, before relaxing and in one cell of its face, in Cd₂S₂, Cd₂S₂ at 2.1 Å", "LaMg₃ ends, before relaxing and in one cell of its face, in LaMg₃, LaMg₃ at 2.6 Å"], "other_endings": [], "bonding": "shortest distance across 2.42 Å (Mg–S, the film's atom first); contacts within 1.17 times their covalent radii and 0.7 Å of both atoms' shortest: Mg–S 4.8 per nm² at 2.42–2.86 Å, Mg–Cd 6.9 per nm² at 2.71–3.26 Å, La–S 7.5 per nm² at 2.82–3.09 Å, La–Cd 4.1 per nm² at 3.22–3.44 Å", "structure": {"cell_A": [[0.0, 7.187, 0.0], [-20.282, 0.0, 0.0], [0.0, 0.0, 43.2]], "symbols": "Cd Cd S S Cd Cd S S Cd Cd S S Cd Cd S S Cd Cd S S Cd Cd S S Cd Cd S S Cd Cd S S Cd Cd S S Cd Cd S S Cd Cd S S Cd Cd S S Cd Cd S S Cd Cd S S Cd Cd S S Cd Cd S S Cd Cd S S Cd Cd S S Cd Cd S S Cd Cd S S Cd Cd S S Cd Cd S S Cd Cd S S Cd Cd S S Cd Cd S S Cd Cd S S Cd Cd S S La Mg Mg Mg La Mg Mg Mg La Mg Mg Mg La Mg Mg Mg La Mg Mg Mg La Mg Mg Mg La Mg Mg Mg La Mg Mg Mg La Mg Mg Mg La Mg Mg Mg La Mg Mg Mg La Mg Mg Mg La Mg Mg Mg La Mg Mg Mg La Mg Mg Mg La Mg Mg Mg La Mg Mg Mg La Mg Mg Mg La Mg Mg Mg La Mg Mg Mg", "substrate_atoms": 108, "positions_from_the_learned_potential_A": [[-13.85, 4.38, 7.21], [-10.47, 2.8, 7.21], [-9.4, 4.92, 6.59], [-12.78, 2.27, 6.59], [-13.53, 1.17, 8.71], [-10.15, 6.02, 8.71], [-9.33, 1.24, 8.81], [-12.72, 5.95, 8.81], [-13.54, 4.77, 10.9], [-10.16, 2.42, 10.9], [-9.33, 4.81, 10.83], [-12.71, 2.37, 10.83], [-13.52, 1.2, 12.93], [-10.14, 5.99, 12.93], [-9.3, 1.2, 12.93], [-12.68, 5.99, 12.93], [-13.52, 4.79, 15.0], [-10.14, 2.4, 15.0], [-9.3, 4.79, 15.0], [-12.68, 2.4, 15.0], [-13.52, 1.2, 17.08], [-10.14, 5.99, 17.08], [-9.3, 1.2, 17.08], [-12.68, 5.99, 17.08], [-13.42, 4.78, 19.14], [-10.31, 2.53, 18.95], [-9.34, 4.86, 19.19], [-12.82, 2.33, 19.26], [-13.61, 1.06, 21.36], [-10.02, 6.29, 21.15], [-9.32, 1.52, 21.01], [-12.53, 5.95, 21.22], [-12.73, 4.79, 23.5], [-9.66, 2.44, 23.36], [-9.34, 6.63, 23.7], [-13.01, 2.05, 23.66], [-7.09, 4.38, 7.21], [-3.71, 2.8, 7.21], [-2.64, 4.92, 6.59], [-6.02, 2.27, 6.59], [-6.77, 1.17, 8.71], [-3.39, 6.02, 8.71], [-2.57, 1.24, 8.81], [-5.96, 5.95, 8.81], [-6.78, 4.77, 10.9], [-3.4, 2.42, 10.9], [-2.57, 4.81, 10.83], [-5.95, 2.37, 10.83], [-6.76, 1.2, 12.93], [-3.38, 5.99, 12.93], [-2.54, 1.2, 12.93], [-5.92, 5.99, 12.93], [-6.76, 4.79, 15.0], [-3.38, 2.4, 15.0], [-2.54, 4.79, 15.0], [-5.92, 2.4, 15.0], [-6.76, 1.2, 17.08], [-3.38, 5.99, 17.08], [-2.54, 1.2, 17.08], [-5.92, 5.99, 17.08], [-6.82, 4.69, 19.03], [-3.33, 2.33, 19.16], [-2.52, 4.73, 19.17], [-5.86, 2.36, 19.15], [-6.83, 1.11, 21.08], [-3.62, 5.79, 21.14], [-2.55, 0.97, 21.26], [-6.11, 5.86, 21.19], [-6.48, 4.72, 23.46], [-3.6, 1.95, 23.5], [-2.9, 4.56, 23.37], [-6.18, 2.13, 23.31], [-0.33, 4.38, 7.21], [-17.23, 2.8, 7.21], [-16.16, 4.92, 6.59], [-19.54, 2.27, 6.59], [-0.01, 1.17, 8.71], [-16.91, 6.02, 8.71], [-16.1, 1.24, 8.81], [-19.48, 5.95, 8.81], [-0.02, 4.77, 10.9], [-16.93, 2.42, 10.9], [-16.09, 4.81, 10.83], [-19.47, 2.37, 10.83], [-20.28, 1.2, 12.93], [-16.9, 5.99, 12.93], [-16.06, 1.2, 12.93], [-19.44, 5.99, 12.93], [-20.28, 4.79, 15.0], [-16.9, 2.4, 15.0], [-16.06, 4.79, 15.0], [-19.44, 2.4, 15.0], [-20.28, 1.2, 17.08], [-16.9, 5.99, 17.08], [-16.06, 1.2, 17.08], [-19.44, 5.99, 17.08], [-20.26, 4.92, 19.2], [-16.85, 2.4, 19.12], [-16.0, 4.79, 19.12], [-19.4, 2.52, 19.08], [-20.25, 1.2, 20.92], [-16.84, 6.08, 21.0], [-16.2, 1.38, 21.36], [-19.42, 5.99, 21.4], [-19.04, 4.23, 24.02], [-16.19, 3.15, 23.49], [-15.52, 5.58, 23.2], [-19.82, 1.86, 23.41], [-11.95, 0.2, 36.47], [-11.95, 3.8, 36.22], [-14.49, 2.14, 36.61], [-14.49, 5.45, 36.61], [-14.48, 3.8, 33.86], [-14.48, 0.2, 33.84], [-11.94, 5.68, 33.76], [-11.94, 1.92, 33.76], [-11.94, 0.21, 31.14], [-11.94, 3.8, 31.14], [-14.48, 2.06, 31.14], [-14.48, 5.54, 31.14], [-14.58, 3.78, 28.5], [-14.47, 0.21, 28.54], [-12.0, 5.75, 28.39], [-11.94, 1.87, 28.3], [-11.64, 0.13, 25.29], [-12.07, 3.82, 26.07], [-14.6, 1.92, 25.73], [-14.67, 5.62, 25.74], [-17.02, 0.2, 36.47], [-17.02, 3.8, 36.22], [-19.56, 2.14, 36.61], [-19.56, 5.45, 36.61], [-19.55, 3.8, 33.86], [-19.55, 0.2, 33.84], [-17.01, 5.68, 33.76], [-17.01, 1.92, 33.76], [-17.01, 0.21, 31.14], [-17.01, 3.8, 31.14], [-19.55, 2.06, 31.14], [-19.55, 5.54, 31.14], [-19.59, 3.82, 28.54], [-19.57, 0.17, 28.78], [-17.04, 5.86, 28.07], [-17.09, 1.65, 28.09], [-17.45, 0.27, 24.03], [-17.13, 3.67, 26.08], [-19.86, 1.63, 26.07], [-19.49, 5.86, 26.13], [-1.81, 0.2, 36.47], [-1.81, 3.8, 36.22], [-4.34, 2.14, 36.61], [-4.34, 5.45, 36.61], [-4.34, 3.8, 33.86], [-4.34, 0.2, 33.84], [-1.8, 5.68, 33.76], [-1.8, 1.92, 33.76], [-1.8, 0.21, 31.14], [-1.8, 3.8, 31.14], [-4.34, 2.06, 31.14], [-4.34, 5.54, 31.14], [-4.22, 3.84, 28.45], [-4.34, 0.21, 28.74], [-1.83, 6.1, 27.63], [-1.75, 1.86, 28.39], [-1.22, 6.78, 23.64], [-1.72, 3.73, 25.75], [-3.57, 1.28, 26.13], [-4.2, 5.44, 25.41], [-6.88, 0.2, 36.47], [-6.88, 3.8, 36.22], [-9.41, 2.14, 36.61], [-9.41, 5.45, 36.61], [-9.41, 3.8, 33.86], [-9.41, 0.2, 33.84], [-6.87, 5.68, 33.76], [-6.87, 1.92, 33.76], [-6.87, 0.21, 31.14], [-6.87, 3.8, 31.14], [-9.41, 2.06, 31.14], [-9.41, 5.54, 31.14], [-9.39, 3.93, 28.5], [-9.4, 0.2, 28.5], [-6.8, 5.78, 28.35], [-6.83, 1.85, 28.33], [-6.99, 0.19, 25.22], [-6.66, 3.75, 26.09], [-9.36, 2.11, 26.15], [-9.34, 4.74, 25.17]], "relaxed_positions_A": [[-13.85, 4.38, 7.21], [-10.47, 2.8, 7.21], [-9.4, 4.92, 6.59], [-12.78, 2.27, 6.59], [-13.53, 1.17, 8.71], [-10.15, 6.02, 8.71], [-9.33, 1.24, 8.81], [-12.72, 5.95, 8.81], [-13.54, 4.77, 10.9], [-10.16, 2.42, 10.9], [-9.33, 4.81, 10.83], [-12.71, 2.37, 10.83], [-13.52, 1.2, 12.93], [-10.14, 5.99, 12.93], [-9.3, 1.2, 12.93], [-12.68, 5.99, 12.93], [-13.52, 4.79, 15.0], [-10.14, 2.4, 15.0], [-9.3, 4.79, 15.0], [-12.68, 2.4, 15.0], [-13.52, 1.2, 17.08], [-10.14, 5.99, 17.08], [-9.3, 1.2, 17.08], [-12.68, 5.99, 17.08], [-13.38, 4.76, 19.19], [-10.26, 2.37, 19.1], [-9.37, 4.76, 19.13], [-12.81, 2.3, 19.27], [-13.61, 1.08, 21.45], [-9.92, 5.88, 21.46], [-9.42, 1.23, 21.17], [-12.51, 5.99, 21.19], [-12.61, 4.88, 23.51], [-9.5, 3.31, 22.73], [-9.33, 7.43, 24.39], [-13.02, 2.11, 23.74], [-7.09, 4.38, 7.21], [-3.71, 2.8, 7.21], [-2.64, 4.92, 6.59], [-6.02, 2.27, 6.59], [-6.77, 1.17, 8.71], [-3.39, 6.02, 8.71], [-2.57, 1.24, 8.81], [-5.96, 5.95, 8.81], [-6.78, 4.77, 10.9], [-3.4, 2.42, 10.9], [-2.57, 4.81, 10.83], [-5.95, 2.37, 10.83], [-6.76, 1.2, 12.93], [-3.38, 5.99, 12.93], [-2.54, 1.2, 12.93], [-5.92, 5.99, 12.93], [-6.76, 4.79, 15.0], [-3.38, 2.4, 15.0], [-2.54, 4.79, 15.0], [-5.92, 2.4, 15.0], [-6.76, 1.2, 17.08], [-3.38, 5.99, 17.08], [-2.54, 1.2, 17.08], [-5.92, 5.99, 17.08], [-6.86, 4.69, 19.04], [-3.37, 2.29, 19.21], [-2.54, 4.69, 19.12], [-5.9, 2.35, 19.16], [-6.9, 1.12, 21.14], [-3.61, 5.74, 21.14], [-2.54, 0.93, 21.23], [-6.09, 5.89, 21.14], [-6.69, 4.86, 23.41], [-3.69, 1.85, 23.53], [-2.83, 4.44, 23.28], [-6.23, 2.21, 23.34], [-0.33, 4.38, 7.21], [-17.23, 2.8, 7.21], [-16.16, 4.92, 6.59], [-19.54, 2.27, 6.59], [-0.01, 1.17, 8.71], [-16.91, 6.02, 8.71], [-16.1, 1.24, 8.81], [-19.48, 5.95, 8.81], [-0.02, 4.77, 10.9], [-16.93, 2.42, 10.9], [-16.09, 4.81, 10.83], [-19.47, 2.37, 10.83], [-20.28, 1.2, 12.93], [-16.9, 5.99, 12.93], [-16.06, 1.2, 12.93], [-19.44, 5.99, 12.93], [-20.28, 4.79, 15.0], [-16.9, 2.4, 15.0], [-16.06, 4.79, 15.0], [-19.44, 2.4, 15.0], [-20.28, 1.2, 17.08], [-16.9, 5.99, 17.08], [-16.06, 1.2, 17.08], [-19.44, 5.99, 17.08], [-20.29, 4.9, 19.21], [-16.8, 2.43, 19.16], [-15.97, 4.83, 19.11], [-19.36, 2.53, 19.02], [-20.24, 1.22, 20.88], [-16.85, 6.1, 21.03], [-16.21, 1.43, 21.4], [-19.43, 5.98, 21.34], [-19.14, 4.22, 24.07], [-16.32, 3.41, 23.52], [-15.41, 5.76, 23.22], [-19.81, 1.84, 23.34], [-11.91, 0.19, 36.49], [-11.91, 3.79, 36.25], [-14.45, 2.14, 36.64], [-14.45, 5.44, 36.64], [-14.44, 3.79, 33.89], [-14.44, 0.19, 33.87], [-11.9, 5.67, 33.79], [-11.9, 1.91, 33.79], [-11.91, 0.2, 31.16], [-11.91, 3.79, 31.16], [-14.44, 2.05, 31.16], [-14.44, 5.53, 31.16], [-14.53, 3.77, 28.51], [-14.43, 0.19, 28.47], [-11.95, 5.68, 28.49], [-11.91, 1.91, 28.41], [-11.91, 0.2, 25.57], [-12.05, 3.83, 26.05], [-14.68, 2.08, 25.71], [-14.79, 5.55, 25.74], [-16.99, 0.19, 36.49], [-16.98, 3.79, 36.25], [-19.52, 2.14, 36.64], [-19.52, 5.44, 36.64], [-19.51, 3.79, 33.89], [-19.51, 0.19, 33.87], [-16.98, 5.67, 33.79], [-16.98, 1.91, 33.79], [-16.98, 0.2, 31.16], [-16.98, 3.79, 31.16], [-19.51, 2.05, 31.16], [-19.51, 5.53, 31.16], [-19.53, 3.79, 28.6], [-19.53, 0.15, 28.8], [-17.01, 5.83, 28.16], [-17.05, 1.62, 28.14], [-17.39, 0.43, 24.05], [-17.21, 3.66, 26.15], [-19.93, 1.56, 26.05], [-19.45, 5.9, 26.17], [-1.77, 0.19, 36.49], [-1.77, 3.79, 36.25], [-4.31, 2.14, 36.64], [-4.31, 5.44, 36.64], [-4.3, 3.79, 33.89], [-4.3, 0.19, 33.87], [-1.76, 5.67, 33.79], [-1.76, 1.91, 33.79], [-1.76, 0.2, 31.16], [-1.76, 3.79, 31.16], [-4.3, 2.05, 31.16], [-4.3, 5.53, 31.16], [-4.22, 3.82, 28.4], [-4.34, 0.23, 28.69], [-1.76, 6.04, 27.75], [-1.7, 1.87, 28.43], [-1.16, 6.7, 23.56], [-1.6, 3.77, 25.77], [-3.17, 1.11, 26.11], [-4.1, 5.31, 25.29], [-6.84, 0.19, 36.49], [-6.84, 3.79, 36.25], [-9.38, 2.14, 36.64], [-9.38, 5.44, 36.64], [-9.37, 3.79, 33.89], [-9.37, 0.19, 33.87], [-6.83, 5.67, 33.79], [-6.83, 1.91, 33.79], [-6.83, 0.2, 31.16], [-6.83, 3.79, 31.16], [-9.37, 2.05, 31.16], [-9.37, 5.53, 31.16], [-9.36, 3.86, 28.4], [-9.39, 0.21, 28.53], [-6.81, 5.74, 28.43], [-6.84, 1.9, 28.4], [-6.65, 0.28, 25.44], [-6.69, 3.85, 26.06], [-9.33, 2.15, 25.88], [-9.35, 5.09, 25.11]], "largest_force_eV_per_A": 0.03}, "notes_on_the_results": {"warnings": ["The Fermi level has reached r²SCAN's own conduction band, whose carriers hold it back, so the barriers are less sure. The edges are read just behind the relaxed atoms.", "A negative barrier's size isn't reliable, since the edges were corrected after the charge had settled, and the k-mesh misses the band's extremum. It means that there is little or no barrier, and that the other is about the gap.", "The joined cell has rearranged, moving an atom of S in CdS by 2.9 Å and an atom of La in LaMg₃ by 2.4 Å, and another search could end elsewhere.", "The crystals have begun to react or mix, and the values include that. These atoms have lost at least half of their shortest bonds to their own crystal, and are bonded to the other: 1 Cd of CdS (from S to Mg) and 1 S of CdS (from Cd to Mg)."]}, "run_times": ["structure search with the learned potential PET-MAD and D3 (188 atoms): 325 s on 16 vCPUs (Intel Xeon).", "r²SCAN+rVV10 potentials and edges of a bulk crystal in our DFT code (4 atoms): 5 s on 16 vCPUs (Intel Xeon).", "HSE06 band edges of a bulk crystal in our DFT code (4 atoms): 23 s on 16 vCPUs (Intel Xeon).", "r²SCAN+rVV10 relaxation of a slab in our DFT code, 3 runs (80 to 188 atoms): 66 to 962 s each on 16 vCPUs (AMD EPYC).", "r²SCAN+rVV10 single point of a slab in our DFT code (188 atoms): 322 s on 60 vCPUs (Intel Xeon).", "r²SCAN+rVV10 single point of a slab in our DFT code, 2 runs (80 to 108 atoms): 153 to 234 s each on 16 vCPUs (AMD EPYC, Intel Xeon)."]}